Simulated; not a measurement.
{"formula": "LaVSi", "space_group": "P4/nmm", "property": "magnetic ground state among collinear orders", "method": {"name": "r²SCAN", "program": "dft", "known_error": "On metals with no moment on V to Ni or in an f shell in our tests, it told rightly whether a magnet has a net moment or is an antiferromagnet in 4 of 7, gave moments to 7 of 18 that have no magnetic order, and made weak magnets' moments several times too large. Its competing phases and elements may have used any of our builds. Put on one zero, their energies agreed within 0.13 meV per atom in nine of ten, but about one magnetic run in fifty ended in another state."}, "notes": ["The moments are spins alone, and a site's is that within a sphere whose radius is about 0.4 of its atom's shortest bond."], "caution": "Some of these results are doubtful; see the notes after them.", "structure": {"origin_choice": 2, "cell": {"a": 3.926, "c": 8.496}, "sites": [["La", "2c", 0.25, 0.25, 0.3381], ["V", "2a", 0.75, 0.25, 0], ["Si", "2c", 0.25, 0.25, 0.8134]], "relaxed_in": "r²SCAN", "starting_structure": "a guess, made by putting other elements into a known structure and scaling its cell"}, "values": {"magnetic_order": "antiferromagnetic", "kind_of_order_is_decided_in_this_method": false, "net_moment_μB_per_formula_unit": 0.0, "site_moments_μB": {"La": [0.1, -0.1], "V": [0.07, -0.07]}, "list_of_orders": [{"order": "the ground state's order (spins opposed in half of the La–La pairs at 3.91 Å)", "energy_meV_per_magnetic_atom": -3.4}, {"order": "parallel spins on La with V opposed", "energy_meV_per_magnetic_atom": 0}, {"order": "no moments", "energy_meV_per_magnetic_atom": 9.2}]}, "ground_state": {"method": "r²SCAN", "program": "dft", "energy_above_hull_meV_per_atom": 124}, "notes_on_the_results": {"notes": ["By their coarse meshes of k-points, the list's energies can be several meV off.", "The magnetic order is undecided, since the lowest states are too close to rank with confidence. One of them has a net moment of 0.4 μB per formula unit, and the values are for another. Spins are opposed in half of the V–V pairs at 2.78 Å and in 3/4 of the La–V pairs at 3.48 Å. DFT often gives a metal weak moments that the real one lacks, so this one's may not be real.", "This is the lowest state found from eight collinear starts. The list's distances and energies, per La or V atom, are from rougher runs with fewer k-points, on the structure relaxed from parallel spins. With the two compared states relaxed and with the full k-points, this state lies 3.2 meV per La or V atom below the state whose large La spins are parallel.", "In its magnetic order, a distortion strains the crystal by up to 0.2%, which is averaged out in the structure that is given."]}}